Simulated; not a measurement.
{"formula": "Sc2Ni6P5", "space_group": "I4/mmm", "property": "orbital make-up of the electronic states", "method": {"name": "r²SCAN, with Löwdin's projections of the states", "program": "our DFT code", "known_error": "In our tests on 61 crystals, our DFT code and VASP agreed within 0.05 eV on a centre and 1 point on a share nine times in ten, but another choice of orbitals often changes a share by 10 to 60% of itself, and typically moves a centre by 0.1 eV, or by 0.3 for an early metal's d and 0.7 for a metal's p."}, "notes": ["Our DFT code projects the states on free atoms' orbitals, made orthogonal by Löwdin's method, and our own script averages over energy, so counts and shares are approximate.", "A shell's centre is the mean energy of the middle 80% of its filled states, over all its element's atoms, and its marks are the means around their 10% and 90% points. Its count includes its share of the bonds, so a formally empty shell has one too.", "Energies are from the Fermi level, and states are counted down to −12 eV, or −17 for Sc 3d and P 3p. A shell may have gaps between its marks, so its centre is a mean and needn't be a level. Weight in a distant band can pull a mark far out, and the centre too.", "Densities of states are of both spins, and are converged to about 5%, except beside narrow peaks and in dips. Those at the Fermi level are averaged over about 0.1 eV, so beside a steep edge they take in its tail.", "The rest of the states lies in shells that aren't named, such as most elements' outer s, or in no orbital, as between the atoms. Most metals' empty p shells aren't projected on, so their neighbours' counts and shares take in part of that weight.", "The d shell of Sc is wide enough to take in part of the neighbours' states, so its weight in the filled states and at the Fermi level can be too high."], "structure": {"cell": {"a": 3.738, "c": 23.509}, "sites": [["Sc", "4e", 0, 0, 0.1524], ["Ni", "4d", 0, 0.5, 0.25], ["Ni", "8g", 0, 0.5, 0.0551], ["P", "2a", 0, 0, 0], ["P", "4e", 0, 0, 0.3018], ["P", "4e", 0, 0, 0.3956]], "relaxed_in": "r²SCAN", "starting_structure": "a guess, made by putting other elements into another crystal's structure, and relaxing or resizing it with learned potentials"}, "values": {"filled_shells": {"Sc 3d": {"electrons_per_atom": 2.0, "centre_eV": -2.96, "lower_mark_eV": -8.7, "upper_mark_eV": -0.4}, "Ni 3d": {"electrons_per_atom": 8.9, "centre_eV": -2.65, "lower_mark_eV": -4.9, "upper_mark_eV": -1.0}, "P 3p": {"electrons_per_atom": 3.8, "centre_eV": -5.7, "lower_mark_eV": -8.3, "upper_mark_eV": -2.3}}, "states_at_the_fermi_level_per_eV_per_atom": 0.44, "mean_states_per_eV_per_atom_in_ranges_from_the_fermi_level": {"−1.5 to 0 eV": 0.61, "−0.3 to 0 eV": 0.48, "0 to 0.3 eV": 0.4, "0 to 1.5 eV": 0.36}, "shares_at_the_fermi_level_percent": {"Ni 3d": 52, "P 3p": 19, "Sc 3d": 19, "the rest": 9}, "states_at_the_fermi_level_per_eV_per_atom_of_its_element": {"Sc 3d": 0.55, "Ni 3d": 0.5, "P 3p": 0.23}}, "ground_state": {"method": "r²SCAN", "program": "our DFT code", "energy_above_hull_meV_per_atom": 15, "magnetic_order": "none"}, "notes_on_the_results": {"notes": ["Within 1.5 eV of the Fermi level the density of states, per eV and atom and averaged over about 0.1 eV, is highest (0.88) at −0.75 eV. Within 1.5 eV of the Fermi level it is lowest (0.23) at +1.05 eV."]}, "run_times": {"this_property": ["Our DFT code, r²SCAN single point with density of states (13 atoms, 10×10×10 k-mesh, 18×18×18 k-mesh for the density of states): 50 s on 16 vCPUs (AMD EPYC)."]}}